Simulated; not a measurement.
{"formula": "EuZrI6", "space_group": "C2/c", "property": "Bader charges", "method": {"name": "r²SCAN+rVV10, with Bader's analysis of the density", "program": "our DFT code", "known_error": "In our tests on over 100 crystals, our DFT code's and VASP's mean charges of an element differed by 0.01 e in the median, and by about 0.3 e at most, in perchlorates, where our DFT code's match a calculation with all the electrons."}, "notes": ["A Bader charge is not an oxidation state: in a salt it's usually smaller, and in an alloy it also counts how the atoms share the space.", "Our own script averages the atoms' charges, and gives any maximum of the density on a bond between two like atoms of a non-metal or metalloid to those atoms.", "The values leave out spin–orbit coupling.", "The remaining notes are on the crystal's structure and ground state.", "r²SCAN can make the volume of a compound of divalent Eu 5% too small.", "r²SCAN puts europium's filled 4f states too high, so the real gap may be much wider than r²SCAN's.", "The ground state's band edges weren't searched for again with spin–orbit coupling, so its gap with that may be too wide. The ground state's two gaps alone don't show whether spin–orbit coupling has inverted the bands.", "With spin–orbit coupling a gap in r²SCAN+rVV10 is usually too narrow, unless the bands are inverted, so it needn't be nearer the real one than the gap without.", "r²SCAN+rVV10 can choose the wrong magnetic order, or give one to a crystal that really has none."], "caution": "The crystal's structure or ground state is in some doubt; see the notes after the results.", "values": {"mean_charges_e": {"Eu": 1.52, "Zr": 2.01, "I": -0.59}, "mean_basin_volumes_Å3": {"Eu": 21.2, "Zr": 14.5, "I": 49.6}}, "structure": {"cell": {"a": 7.545, "b": 12.975, "c": 13.973, "beta": 100.49}, "sites": [["Eu", "4e", 0, 0.0821, 0.25], ["Zr", "4e", 0, 0.4167, 0.25], ["I", "8f", 0.1212, 0.2653, 0.1251], ["I", "8f", 0.104, 0.4253, 0.627], ["I", "8f", 0.1511, 0.0894, 0.6237]], "relaxed_in": "r²SCAN+rVV10", "starting_structure": "a guess, made by putting other elements into another crystal's structure, and relaxing or resizing it with learned potentials"}, "ground_state": {"method": "r²SCAN+rVV10", "program": "our DFT code", "energy_above_hull_meV_per_atom": 1, "magnetic_order": "ferromagnetic", "kind_of_order_is_decided_in_this_method": false}, "notes_on_the_results": {"notes": ["The remaining notes are on the crystal's structure and ground state.", "The magnetic order is undecided, since the lowest states are too close to rank with confidence."]}, "run_times": {"this_property": ["Our DFT code, r²SCAN+rVV10 single point with Bader charges (16 atoms, 60 k-points, spin-polarised): 89 s on 16 vCPUs (Intel Xeon)."]}}